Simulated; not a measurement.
{"series": "Competing phases: a (101) superlattice of rutile TiO₂ and another oxide, with 1 and 1 planes of cations in turn, stress-free", "what_changes": "that oxide", "about": "These values are gathered from the members' own records, and the series may have further members that aren't given here. A pair of members is compared in the methods that have both. The methods disagree on it if two put it in opposite orders, each by more than any stated margin, and it's otherwise too close to tell if one is within that margin. Signs are counted likewise. A percentage is null where the mean size is within the margin. Agreement between methods doesn't show that they're right.", "quantities": [{"quantity": "its energy over the compounds into which it could split, in meV per formula unit", "methods_and_checks": ["DFT in VASP at 0 K, in small ordered cells, from structures that the learned potential PET-MAD proposed. Each functional has its own relaxations, but for HSE06, which is on the r²SCAN+rVV10 structures. For such cells it has no check against measurements."], "members": [{"member": "GeO₂", "r²SCAN+rVV10": 115.2, "PBEsol": 114.5, "LDA": 122.3, "HSE06": 117.2}, {"member": "SnO₂", "r²SCAN+rVV10": 115.2, "PBEsol": 122.3, "LDA": 132.9, "HSE06": 114.2}], "agreement": {"margin": 1.5, "all methods": {"on_each_member's_sign": {"agree": 2, "disagree": 0}, "on_each_pair's_order": {"agree": 0, "disagree": 1}}, "PBEsol against r²SCAN+rVV10": {"on_each_member's_sign": {"agree": 2, "disagree": 0}, "on_each_pair's_order": {"agree": 0, "disagree": 0, "too_close_to_tell": 1}, "mean_difference": 3.2, "mean_absolute_difference_as_percent_of_the_mean_size": 3.4, "mean_absolute_difference_in_changes_between_members_as_percent_of_their_mean_size": null}, "LDA against r²SCAN+rVV10": {"on_each_member's_sign": {"agree": 2, "disagree": 0}, "on_each_pair's_order": {"agree": 0, "disagree": 0, "too_close_to_tell": 1}, "mean_difference": 12.4, "mean_absolute_difference_as_percent_of_the_mean_size": 10.8, "mean_absolute_difference_in_changes_between_members_as_percent_of_their_mean_size": null}, "HSE06 against r²SCAN+rVV10": {"on_each_member's_sign": {"agree": 2, "disagree": 0}, "on_each_pair's_order": {"agree": 0, "disagree": 0, "too_close_to_tell": 1}, "mean_difference": 0.5, "mean_absolute_difference_as_percent_of_the_mean_size": 1.3, "mean_absolute_difference_in_changes_between_members_as_percent_of_their_mean_size": null}}}]}